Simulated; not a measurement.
{"series": "Thermal ALD on Mo₅Si₃(110) with SiH3CH3", "what_changes": "the metal's precursor", "about": "These values are gathered from the members' own records, and the series may have further members that aren't given here. A pair of members is compared in the methods that have both. The methods disagree on it if two put it in opposite orders, each by more than any stated margin, and it's otherwise too close to tell if one is within that margin. Signs are counted likewise. A percentage is null where the mean size is within the margin. Agreement between methods doesn't show that they're right.", "quantities": [{"quantity": "the lowest temperature at which the precursor by itself goes on depositing its metal, or a carbide, nitride, oxide or phosphide of it, in K", "methods_and_checks": ["Our own mean-field simulations of thermal ALD on one face of the film, every 25 °C from 50 to 650 °C, with rate constants from plane-wave DFT: rev-vdW-DF2's structures and vibrations, and each functional's single points. Doses are 10 Pa of the precursor for 2 s and 100 Pa of each co-reactant for 10 s. optB88-vdW is close kin to rev-vdW-DF2, and RPBE has no dispersion, which can give a molecule a false barrier to landing. The model has only the film's own surface and buries free carbon only where a quantity says so, so it can miss the decomposition that ends a real window. It assumes that by-products never return, so that an uphill cycle can run, that a dose of Si or B limits itself, and that just one layer of a compound film can react in a cycle, and mixes freely. It also assumes that H and a co-reactant's own species don't crowd the precursor's, though in DFT's layers they do. Many windows rest on that, so a note gives rev-vdW-DF2's value with shared crowding where it differs. Each cycle has its own list of steps, whose choice can change a carbon-bearing precursor's growth hundreds of times, and decide whether there is any. A full layer can jam, since a step's products need their whole size in it, which can give a false lack of growth. Growth can be very sensitive to those sizes: making one residue 7% smaller cut one cycle's a hundredfold, and giving fragments that differ only in H their own sizes, in place of one, moved some onsets by over 200 K, in several functionals alike. Growth counts as the film's where it's near its composition, the precursor doesn't go on depositing with its residues, and no one foreign solid stays favoured, with over one atom a nm² of its foreign elements on the face, through all the doses (in unlimited growth, the precursor's) of the last cycle, or of most of the last ones where they swing. One usually is after some dose, so a real film may be impure. Growth doesn't count as self-limited where a longer dose of the precursor, or of a co-reactant with Al or Zn, was found to raise the deposit steeply, to several layers. All four functionals put every checked deposition from a halide, a carbonyl or RuO4 too far uphill, by about half of its enthalpy's mean size, so a lack of growth, or etching, may be false even where they agree. This model missed our pass mark against published processes (70% of each outcome right, and temperatures within 50 K, better than guessing their median and 75% in order). So did an earlier version, whose cases guided its changes. It ran at its own doses, on flat faces, and is fitted to no case, but wasn't built blind to any. Growth counted, self-limited or not, at any temperature that the paper tried, unless one foreign solid stayed favoured. The figures are rev-vdW-DF2's. Its new cases are too few for a pass. Of 6 processes that grew the metal, it grew it in 3, but all of those are just old cases with one more dose. In 6 that grew an oxide or a nitride, it grew no metal, but nothing else either. For 7 precursors, its temperatures of decomposition were a mean 219 K from the published ones (42% of the absolute temperature; +162 K with its sign), or 120 K (23%; +40 K) if their carbon can become graphite, against 85 K for guessing their median. Many of the published ones are only upper bounds, and one is disputed. On the old cases, which are no test of the changes, it grew the metal in 19 of the 24 that did (RPBE in 4, and rev-vdW-DF2 in 2 if every adsorbate crowds every other), and wrongly in 3 of the 11 that didn't. It was off by 78 K (16%; +58 K) in 18 lowest reported temperatures of growth, against 47 K for guessing, and by 267 K (50%; +255 K) in 8 of decomposition, or 126 K (24%; +37 K) with graphite, against 86 K. Temperatures outside 50 to 650 °C count as those ends, and without graphite 9 of the 15 precursors didn't decompose below 650 °C. Most of the processes that grew the metal burn the ligands of Ru, Rh or Ir, and none confirms the model's growth from a chloride, or of a silicide or an aluminide. The model also missed our pass mark on published processes for Co, Cu, Ni, Pt, W and four nitrides, with no silicide or aluminide among them. They were listed beforehand, but the model was then changed after runs on closely related cycles, and a few weren't calculated. In rev-vdW-DF2 it grew the metal in 13 of 15 that did (7 if every adsorbate crowds every other, and 4 in RPBE), though two of those were only a Cu precursor's own decomposition. The count stayed at 13 until more of nitrogen's steps were added, which made it 14, but that came after these results had been seen, so the gain is no test. It grew the metal in just 2 of 12 more that had been set aside as poorer tests. It grew a conducting nitride in 2 of 10 that did, and only from 450 °C. Of 28 that gave an oxide, another nitride or nothing, it wrongly grew the conductor in 11 (4 with that crowding), and nothing in 14. With O₂ or O₃ as the only co-reactant, all 12 processes of Co, Cu, Ni and W really gave oxides, but it gave the metal in 7. It was off by a mean 122 K (23% of the absolute temperature; +89 K with its sign) in 11 lowest reported temperatures of growth, most of all on the nitrides, against 79 K for guessing their median. In 11 temperatures of decomposition, many only bounds and none on Cu or Ni, it was off by 264 K (51%; +264 K), or 135 K (26%; +84 K) with graphite, against 66 K. Those figures count as 650 °C the 2 that didn't grow below that, and the 7 that didn't decompose (1 with graphite)."], "members": [{"member": "Mo((CH3)3CN)2(N(CH3)2)2", "note": "No temperature can be given in RPBE. Any metal from the precursor by itself grows at this compound face's rates, though it would soon cover the face, so such growth may be false. The precursor's carbon has no sink in the model's main runs, so any that stays shuts the face, and limits the growth by assumption. A lack of deposition by the precursor alone, or a window's upper end, is therefore no sign that it's stable. In the other limit, if its carbon can also become graphite with no barrier, which may be too easy, the precursor alone first goes on depositing at 475 °C in rev-vdW-DF2. Only bare C atoms and chains become graphite, so any other fragments can jam the face, and delay that by over 100 K.", "rev-vdW-DF2": 748.0, "r²SCAN+rVV10": 848.0, "optB88-vdW": 798.0}, {"member": "Mo(C6H6)2", "note": "No temperature can be given in rev-vdW-DF2, r²SCAN+rVV10, optB88-vdW and RPBE. The precursor's carbon has no sink in the model's main runs, so any that stays shuts the face, and limits the growth by assumption. A lack of deposition by the precursor alone, or a window's upper end, is therefore no sign that it's stable. In the other limit, if its carbon can also become graphite with no barrier, which may be too easy, the precursor alone first goes on depositing at 500 °C in rev-vdW-DF2. Only bare C atoms and chains become graphite, so any other fragments can jam the face, and delay that by over 100 K."}, {"member": "Mo(CO)6", "note": "No temperature can be given in RPBE. Any metal from the precursor by itself grows at this compound face's rates, though it would soon cover the face, so such growth may be false. The precursor's carbon has no sink in the model's main runs, so any that stays shuts the face, and limits the growth by assumption. A lack of deposition by the precursor alone, or a window's upper end, is therefore no sign that it's stable. In the other limit, if its carbon can also become graphite with no barrier, which may be too easy, the precursor alone first goes on depositing at 450 °C in rev-vdW-DF2. Only bare C atoms and chains become graphite, so any other fragments can jam the face, and delay that by over 100 K.", "rev-vdW-DF2": 723.0, "r²SCAN+rVV10": 648.0}, {"member": "Mo(N(CH3)2)4", "note": "No temperature can be given in RPBE. Any metal from the precursor by itself grows at this compound face's rates, though it would soon cover the face, so such growth may be false. The precursor's carbon has no sink in the model's main runs, so any that stays shuts the face, and limits the growth by assumption. A lack of deposition by the precursor alone, or a window's upper end, is therefore no sign that it's stable. In the other limit, if its carbon can also become graphite with no barrier, which may be too easy, the precursor alone first goes on depositing at 200 °C in rev-vdW-DF2. Only bare C atoms and chains become graphite, so any other fragments can jam the face, and delay that by over 100 K.", "rev-vdW-DF2": 473.0, "r²SCAN+rVV10": 498.0, "optB88-vdW": 473.0}, {"member": "MoBr4", "note": "None up to 923 K in RPBE. Any metal from the precursor by itself grows at this compound face's rates, though it would soon cover the face, so such growth may be false. MoBr3 leaves as fast as its vapour pressure in the model allows at 400 °C in r²SCAN+rVV10. That rate is an upper bound, and the pressure can be several powers of ten off, so any etching, onset or end of growth there is unsure.", "rev-vdW-DF2": 823.0, "r²SCAN+rVV10": 873.0, "optB88-vdW": 798.0}, {"member": "MoCl4", "note": "None up to 923 K in rev-vdW-DF2, r²SCAN+rVV10, optB88-vdW and RPBE. MoCl3 leaves as fast as its vapour pressure in the model allows at 350 °C in r²SCAN+rVV10; 375 °C in optB88-vdW. That rate is an upper bound, and the pressure can be several powers of ten off, so any etching, onset or end of growth there is unsure."}, {"member": "MoCl5", "note": "None up to 923 K in rev-vdW-DF2, r²SCAN+rVV10, optB88-vdW and RPBE."}, {"member": "MoF5", "note": "None up to 923 K in rev-vdW-DF2, optB88-vdW and RPBE. Any metal from the precursor by itself grows at this compound face's rates, though it would soon cover the face, so such growth may be false. MoF4 leaves as fast as its vapour pressure in the model allows at 100 to 150 °C in rev-vdW-DF2; 200 to 275 °C in r²SCAN+rVV10; 150 to 225 °C in optB88-vdW. That rate is an upper bound, and the pressure can be several powers of ten off, so any etching, onset or end of growth there is unsure. Near or below the simulated amounts of F*, DFT's layers rebuild the face or react, so their saturation is unsure, and a real face may go on reacting.", "r²SCAN+rVV10": 523.0}, {"member": "MoF6", "note": "None up to 923 K in rev-vdW-DF2, r²SCAN+rVV10, optB88-vdW and RPBE. Near or below the simulated amounts of F*, DFT's layers rebuild the face or react, so their saturation is unsure, and a real face may go on reacting."}, {"member": "MoH2Cp2", "note": "No temperature can be given in rev-vdW-DF2, r²SCAN+rVV10, optB88-vdW and RPBE. The precursor's carbon has no sink in the model's main runs, so any that stays shuts the face, and limits the growth by assumption. A lack of deposition by the precursor alone, or a window's upper end, is therefore no sign that it's stable. In the other limit, if its carbon can also become graphite with no barrier, which may be too easy, the precursor alone first goes on depositing at 625 °C in rev-vdW-DF2. Only bare C atoms and chains become graphite, so any other fragments can jam the face, and delay that by over 100 K."}, {"member": "MoI4", "note": "Any metal from the precursor by itself grows at this compound face's rates, though it would soon cover the face, so such growth may be false. MoI3 leaves as fast as its vapour pressure in the model allows at 400 to 500 °C in rev-vdW-DF2; 425 to 550 °C in r²SCAN+rVV10; 425 to 500 °C in optB88-vdW. That rate is an upper bound, and the pressure can be several powers of ten off, so any etching, onset or end of growth there is unsure. In rev-vdW-DF2 MoI4's dose is over 10,000 times its vapour pressure at 50 to 75 °C, so it would probably just condense there. The model doesn't let it, so any growth there may be false.", "rev-vdW-DF2": 698.0, "r²SCAN+rVV10": 798.0, "optB88-vdW": 673.0, "RPBE": 623.0}, {"member": "MoO2Br2", "note": "None up to 923 K in rev-vdW-DF2, r²SCAN+rVV10, optB88-vdW and RPBE. MoOBr2 or SiO leaves as fast as its vapour pressure in the model allows at 550 to 575 °C in rev-vdW-DF2; 375 °C in r²SCAN+rVV10; 575 °C in optB88-vdW. That rate is an upper bound, and the pressure can be several powers of ten off, so any etching, onset or end of growth there is unsure. Near or below the simulated amounts of O*, DFT's layers rebuild the face or react, so their saturation is unsure, and a real face may go on reacting."}, {"member": "MoO2Cl2", "note": "None up to 923 K in rev-vdW-DF2, r²SCAN+rVV10, optB88-vdW and RPBE. MoOCl2 or SiO leaves as fast as its vapour pressure in the model allows at 550 to 575 °C in rev-vdW-DF2; 350 °C in r²SCAN+rVV10; 575 °C in optB88-vdW. That rate is an upper bound, and the pressure can be several powers of ten off, so any etching, onset or end of growth there is unsure. Near or below the simulated amounts of O*, DFT's layers rebuild the face or react, so their saturation is unsure, and a real face may go on reacting."}, {"member": "MoOCl4", "note": "None up to 923 K in rev-vdW-DF2, r²SCAN+rVV10, optB88-vdW and RPBE. Near or below the simulated amounts of O*, DFT's layers rebuild the face or react, so their saturation is unsure, and a real face may go on reacting."}]}, {"quantity": "the lowest temperature at which one dose of the precursor by itself leaves a C atom a nm² in broken ligands, in K", "methods_and_checks": ["Our own mean-field simulations of thermal ALD on one face of the film, every 25 °C from 50 to 650 °C, with rate constants from plane-wave DFT: rev-vdW-DF2's structures and vibrations, and each functional's single points. Doses are 10 Pa of the precursor for 2 s and 100 Pa of each co-reactant for 10 s. optB88-vdW is close kin to rev-vdW-DF2, and RPBE has no dispersion, which can give a molecule a false barrier to landing. The model has only the film's own surface and buries free carbon only where a quantity says so, so it can miss the decomposition that ends a real window. It assumes that by-products never return, so that an uphill cycle can run, that a dose of Si or B limits itself, and that just one layer of a compound film can react in a cycle, and mixes freely. It also assumes that H and a co-reactant's own species don't crowd the precursor's, though in DFT's layers they do. Many windows rest on that, so a note gives rev-vdW-DF2's value with shared crowding where it differs. Each cycle has its own list of steps, whose choice can change a carbon-bearing precursor's growth hundreds of times, and decide whether there is any. A full layer can jam, since a step's products need their whole size in it, which can give a false lack of growth. Growth can be very sensitive to those sizes: making one residue 7% smaller cut one cycle's a hundredfold, and giving fragments that differ only in H their own sizes, in place of one, moved some onsets by over 200 K, in several functionals alike. Growth counts as the film's where it's near its composition, the precursor doesn't go on depositing with its residues, and no one foreign solid stays favoured, with over one atom a nm² of its foreign elements on the face, through all the doses (in unlimited growth, the precursor's) of the last cycle, or of most of the last ones where they swing. One usually is after some dose, so a real film may be impure. Growth doesn't count as self-limited where a longer dose of the precursor, or of a co-reactant with Al or Zn, was found to raise the deposit steeply, to several layers. All four functionals put every checked deposition from a halide, a carbonyl or RuO4 too far uphill, by about half of its enthalpy's mean size, so a lack of growth, or etching, may be false even where they agree. This model missed our pass mark against published processes (70% of each outcome right, and temperatures within 50 K, better than guessing their median and 75% in order). So did an earlier version, whose cases guided its changes. It ran at its own doses, on flat faces, and is fitted to no case, but wasn't built blind to any. Growth counted, self-limited or not, at any temperature that the paper tried, unless one foreign solid stayed favoured. The figures are rev-vdW-DF2's. Its new cases are too few for a pass. Of 6 processes that grew the metal, it grew it in 3, but all of those are just old cases with one more dose. In 6 that grew an oxide or a nitride, it grew no metal, but nothing else either. For 7 precursors, its temperatures of decomposition were a mean 219 K from the published ones (42% of the absolute temperature; +162 K with its sign), or 120 K (23%; +40 K) if their carbon can become graphite, against 85 K for guessing their median. Many of the published ones are only upper bounds, and one is disputed. On the old cases, which are no test of the changes, it grew the metal in 19 of the 24 that did (RPBE in 4, and rev-vdW-DF2 in 2 if every adsorbate crowds every other), and wrongly in 3 of the 11 that didn't. It was off by 78 K (16%; +58 K) in 18 lowest reported temperatures of growth, against 47 K for guessing, and by 267 K (50%; +255 K) in 8 of decomposition, or 126 K (24%; +37 K) with graphite, against 86 K. Temperatures outside 50 to 650 °C count as those ends, and without graphite 9 of the 15 precursors didn't decompose below 650 °C. Most of the processes that grew the metal burn the ligands of Ru, Rh or Ir, and none confirms the model's growth from a chloride, or of a silicide or an aluminide. The model also missed our pass mark on published processes for Co, Cu, Ni, Pt, W and four nitrides, with no silicide or aluminide among them. They were listed beforehand, but the model was then changed after runs on closely related cycles, and a few weren't calculated. In rev-vdW-DF2 it grew the metal in 13 of 15 that did (7 if every adsorbate crowds every other, and 4 in RPBE), though two of those were only a Cu precursor's own decomposition. The count stayed at 13 until more of nitrogen's steps were added, which made it 14, but that came after these results had been seen, so the gain is no test. It grew the metal in just 2 of 12 more that had been set aside as poorer tests. It grew a conducting nitride in 2 of 10 that did, and only from 450 °C. Of 28 that gave an oxide, another nitride or nothing, it wrongly grew the conductor in 11 (4 with that crowding), and nothing in 14. With O₂ or O₃ as the only co-reactant, all 12 processes of Co, Cu, Ni and W really gave oxides, but it gave the metal in 7. It was off by a mean 122 K (23% of the absolute temperature; +89 K with its sign) in 11 lowest reported temperatures of growth, most of all on the nitrides, against 79 K for guessing their median. In 11 temperatures of decomposition, many only bounds and none on Cu or Ni, it was off by 264 K (51%; +264 K), or 135 K (26%; +84 K) with graphite, against 66 K. Those figures count as 650 °C the 2 that didn't grow below that, and the 7 that didn't decompose (1 with graphite)."], "members": [{"member": "Mo((CH3)3CN)2(N(CH3)2)2", "note": "None up to 923 K in RPBE. Perhaps lower in rev-vdW-DF2, r²SCAN+rVV10 and optB88-vdW. Any metal from the precursor by itself grows at this compound face's rates, though it would soon cover the face, so such growth may be false. The precursor's carbon has no sink in the model's main runs, so any that stays shuts the face, and limits the growth by assumption. A lack of deposition by the precursor alone, or a window's upper end, is therefore no sign that it's stable. In the other limit, if its carbon can also become graphite with no barrier, which may be too easy, the precursor alone first goes on depositing at 475 °C in rev-vdW-DF2. Only bare C atoms and chains become graphite, so any other fragments can jam the face, and delay that by over 100 K.", "rev-vdW-DF2": 323.0, "r²SCAN+rVV10": 323.0, "optB88-vdW": 323.0}, {"member": "Mo(C6H6)2", "note": "None up to 923 K in RPBE. Perhaps lower in rev-vdW-DF2, r²SCAN+rVV10 and optB88-vdW. The precursor's carbon has no sink in the model's main runs, so any that stays shuts the face, and limits the growth by assumption. A lack of deposition by the precursor alone, or a window's upper end, is therefore no sign that it's stable. In the other limit, if its carbon can also become graphite with no barrier, which may be too easy, the precursor alone first goes on depositing at 500 °C in rev-vdW-DF2. Only bare C atoms and chains become graphite, so any other fragments can jam the face, and delay that by over 100 K.", "rev-vdW-DF2": 323.0, "r²SCAN+rVV10": 323.0, "optB88-vdW": 323.0}, {"member": "Mo(CO)6", "note": "None up to 923 K in rev-vdW-DF2, r²SCAN+rVV10, optB88-vdW and RPBE. Any metal from the precursor by itself grows at this compound face's rates, though it would soon cover the face, so such growth may be false. The precursor's carbon has no sink in the model's main runs, so any that stays shuts the face, and limits the growth by assumption. A lack of deposition by the precursor alone, or a window's upper end, is therefore no sign that it's stable. In the other limit, if its carbon can also become graphite with no barrier, which may be too easy, the precursor alone first goes on depositing at 450 °C in rev-vdW-DF2. Only bare C atoms and chains become graphite, so any other fragments can jam the face, and delay that by over 100 K."}, {"member": "Mo(N(CH3)2)4", "note": "None up to 923 K in RPBE. Perhaps lower in rev-vdW-DF2, r²SCAN+rVV10 and optB88-vdW. Any metal from the precursor by itself grows at this compound face's rates, though it would soon cover the face, so such growth may be false. The precursor's carbon has no sink in the model's main runs, so any that stays shuts the face, and limits the growth by assumption. A lack of deposition by the precursor alone, or a window's upper end, is therefore no sign that it's stable. In the other limit, if its carbon can also become graphite with no barrier, which may be too easy, the precursor alone first goes on depositing at 200 °C in rev-vdW-DF2. Only bare C atoms and chains become graphite, so any other fragments can jam the face, and delay that by over 100 K.", "rev-vdW-DF2": 323.0, "r²SCAN+rVV10": 323.0, "optB88-vdW": 323.0}, {"member": "MoH2Cp2", "note": "Perhaps lower in rev-vdW-DF2, r²SCAN+rVV10 and optB88-vdW. The precursor's carbon has no sink in the model's main runs, so any that stays shuts the face, and limits the growth by assumption. A lack of deposition by the precursor alone, or a window's upper end, is therefore no sign that it's stable. In the other limit, if its carbon can also become graphite with no barrier, which may be too easy, the precursor alone first goes on depositing at 625 °C in rev-vdW-DF2. Only bare C atoms and chains become graphite, so any other fragments can jam the face, and delay that by over 100 K.", "rev-vdW-DF2": 323.0, "r²SCAN+rVV10": 323.0, "optB88-vdW": 323.0, "RPBE": 773.0}], "agreement": {"margin": 25.0, "all methods but RPBE": {"on_each_member's_sign": {"agree": 4, "disagree": 0}, "on_each_pair's_order": {"agree": 0, "disagree": 0, "too_close_to_tell": 6}}, "all methods": {"on_each_member's_sign": {"agree": 4, "disagree": 0}, "on_each_pair's_order": {"agree": 0, "disagree": 0, "too_close_to_tell": 6}}, "r²SCAN+rVV10 against rev-vdW-DF2": {"on_each_member's_sign": {"agree": 4, "disagree": 0}, "on_each_pair's_order": {"agree": 0, "disagree": 0, "too_close_to_tell": 6}, "mean_difference": 0.0, "mean_absolute_difference_as_percent_of_the_mean_size": 0.0, "mean_absolute_difference_in_changes_between_members_as_percent_of_their_mean_size": null}, "optB88-vdW against rev-vdW-DF2": {"on_each_member's_sign": {"agree": 4, "disagree": 0}, "on_each_pair's_order": {"agree": 0, "disagree": 0, "too_close_to_tell": 6}, "mean_difference": 0.0, "mean_absolute_difference_as_percent_of_the_mean_size": 0.0, "mean_absolute_difference_in_changes_between_members_as_percent_of_their_mean_size": null}}}, {"quantity": "the lowest temperature at which the precursor by itself goes on depositing if its carbon can also become graphite with no barrier, in K", "methods_and_checks": ["Our own mean-field simulations of thermal ALD on one face of the film, every 25 °C from 50 to 650 °C, with rate constants from plane-wave DFT: rev-vdW-DF2's structures and vibrations, and each functional's single points. Doses are 10 Pa of the precursor for 2 s and 100 Pa of each co-reactant for 10 s. optB88-vdW is close kin to rev-vdW-DF2, and RPBE has no dispersion, which can give a molecule a false barrier to landing. The model has only the film's own surface and buries free carbon only where a quantity says so, so it can miss the decomposition that ends a real window. It assumes that by-products never return, so that an uphill cycle can run, that a dose of Si or B limits itself, and that just one layer of a compound film can react in a cycle, and mixes freely. It also assumes that H and a co-reactant's own species don't crowd the precursor's, though in DFT's layers they do. Many windows rest on that, so a note gives rev-vdW-DF2's value with shared crowding where it differs. Each cycle has its own list of steps, whose choice can change a carbon-bearing precursor's growth hundreds of times, and decide whether there is any. A full layer can jam, since a step's products need their whole size in it, which can give a false lack of growth. Growth can be very sensitive to those sizes: making one residue 7% smaller cut one cycle's a hundredfold, and giving fragments that differ only in H their own sizes, in place of one, moved some onsets by over 200 K, in several functionals alike. Growth counts as the film's where it's near its composition, the precursor doesn't go on depositing with its residues, and no one foreign solid stays favoured, with over one atom a nm² of its foreign elements on the face, through all the doses (in unlimited growth, the precursor's) of the last cycle, or of most of the last ones where they swing. One usually is after some dose, so a real film may be impure. Growth doesn't count as self-limited where a longer dose of the precursor, or of a co-reactant with Al or Zn, was found to raise the deposit steeply, to several layers. All four functionals put every checked deposition from a halide, a carbonyl or RuO4 too far uphill, by about half of its enthalpy's mean size, so a lack of growth, or etching, may be false even where they agree. This model missed our pass mark against published processes (70% of each outcome right, and temperatures within 50 K, better than guessing their median and 75% in order). So did an earlier version, whose cases guided its changes. It ran at its own doses, on flat faces, and is fitted to no case, but wasn't built blind to any. Growth counted, self-limited or not, at any temperature that the paper tried, unless one foreign solid stayed favoured. The figures are rev-vdW-DF2's. Its new cases are too few for a pass. Of 6 processes that grew the metal, it grew it in 3, but all of those are just old cases with one more dose. In 6 that grew an oxide or a nitride, it grew no metal, but nothing else either. For 7 precursors, its temperatures of decomposition were a mean 219 K from the published ones (42% of the absolute temperature; +162 K with its sign), or 120 K (23%; +40 K) if their carbon can become graphite, against 85 K for guessing their median. Many of the published ones are only upper bounds, and one is disputed. On the old cases, which are no test of the changes, it grew the metal in 19 of the 24 that did (RPBE in 4, and rev-vdW-DF2 in 2 if every adsorbate crowds every other), and wrongly in 3 of the 11 that didn't. It was off by 78 K (16%; +58 K) in 18 lowest reported temperatures of growth, against 47 K for guessing, and by 267 K (50%; +255 K) in 8 of decomposition, or 126 K (24%; +37 K) with graphite, against 86 K. Temperatures outside 50 to 650 °C count as those ends, and without graphite 9 of the 15 precursors didn't decompose below 650 °C. Most of the processes that grew the metal burn the ligands of Ru, Rh or Ir, and none confirms the model's growth from a chloride, or of a silicide or an aluminide. The model also missed our pass mark on published processes for Co, Cu, Ni, Pt, W and four nitrides, with no silicide or aluminide among them. They were listed beforehand, but the model was then changed after runs on closely related cycles, and a few weren't calculated. In rev-vdW-DF2 it grew the metal in 13 of 15 that did (7 if every adsorbate crowds every other, and 4 in RPBE), though two of those were only a Cu precursor's own decomposition. The count stayed at 13 until more of nitrogen's steps were added, which made it 14, but that came after these results had been seen, so the gain is no test. It grew the metal in just 2 of 12 more that had been set aside as poorer tests. It grew a conducting nitride in 2 of 10 that did, and only from 450 °C. Of 28 that gave an oxide, another nitride or nothing, it wrongly grew the conductor in 11 (4 with that crowding), and nothing in 14. With O₂ or O₃ as the only co-reactant, all 12 processes of Co, Cu, Ni and W really gave oxides, but it gave the metal in 7. It was off by a mean 122 K (23% of the absolute temperature; +89 K with its sign) in 11 lowest reported temperatures of growth, most of all on the nitrides, against 79 K for guessing their median. In 11 temperatures of decomposition, many only bounds and none on Cu or Ni, it was off by 264 K (51%; +264 K), or 135 K (26%; +84 K) with graphite, against 66 K. Those figures count as 650 °C the 2 that didn't grow below that, and the 7 that didn't decompose (1 with graphite)."], "members": [{"member": "Mo((CH3)3CN)2(N(CH3)2)2", "note": "No temperature can be given in RPBE. Any metal from the precursor by itself grows at this compound face's rates, though it would soon cover the face, so such growth may be false. The precursor's carbon has no sink in the model's main runs, so any that stays shuts the face, and limits the growth by assumption. A lack of deposition by the precursor alone, or a window's upper end, is therefore no sign that it's stable. In the other limit, if its carbon can also become graphite with no barrier, which may be too easy, the precursor alone first goes on depositing at 475 °C in rev-vdW-DF2. Only bare C atoms and chains become graphite, so any other fragments can jam the face, and delay that by over 100 K.", "rev-vdW-DF2": 748.0, "r²SCAN+rVV10": 823.0, "optB88-vdW": 798.0}, {"member": "Mo(C6H6)2", "note": "No temperature can be given in RPBE. The precursor's carbon has no sink in the model's main runs, so any that stays shuts the face, and limits the growth by assumption. A lack of deposition by the precursor alone, or a window's upper end, is therefore no sign that it's stable. In the other limit, if its carbon can also become graphite with no barrier, which may be too easy, the precursor alone first goes on depositing at 500 °C in rev-vdW-DF2. Only bare C atoms and chains become graphite, so any other fragments can jam the face, and delay that by over 100 K.", "rev-vdW-DF2": 773.0, "r²SCAN+rVV10": 823.0, "optB88-vdW": 773.0}, {"member": "Mo(CO)6", "note": "No temperature can be given in RPBE. Any metal from the precursor by itself grows at this compound face's rates, though it would soon cover the face, so such growth may be false. The precursor's carbon has no sink in the model's main runs, so any that stays shuts the face, and limits the growth by assumption. A lack of deposition by the precursor alone, or a window's upper end, is therefore no sign that it's stable. In the other limit, if its carbon can also become graphite with no barrier, which may be too easy, the precursor alone first goes on depositing at 450 °C in rev-vdW-DF2. Only bare C atoms and chains become graphite, so any other fragments can jam the face, and delay that by over 100 K.", "rev-vdW-DF2": 723.0, "r²SCAN+rVV10": 648.0}, {"member": "Mo(N(CH3)2)4", "note": "No temperature can be given in RPBE. Any metal from the precursor by itself grows at this compound face's rates, though it would soon cover the face, so such growth may be false. The precursor's carbon has no sink in the model's main runs, so any that stays shuts the face, and limits the growth by assumption. A lack of deposition by the precursor alone, or a window's upper end, is therefore no sign that it's stable. In the other limit, if its carbon can also become graphite with no barrier, which may be too easy, the precursor alone first goes on depositing at 200 °C in rev-vdW-DF2. Only bare C atoms and chains become graphite, so any other fragments can jam the face, and delay that by over 100 K.", "rev-vdW-DF2": 473.0, "r²SCAN+rVV10": 498.0, "optB88-vdW": 473.0}, {"member": "MoH2Cp2", "note": "No temperature can be given in r²SCAN+rVV10 and RPBE. The precursor's carbon has no sink in the model's main runs, so any that stays shuts the face, and limits the growth by assumption. A lack of deposition by the precursor alone, or a window's upper end, is therefore no sign that it's stable. In the other limit, if its carbon can also become graphite with no barrier, which may be too easy, the precursor alone first goes on depositing at 625 °C in rev-vdW-DF2. Only bare C atoms and chains become graphite, so any other fragments can jam the face, and delay that by over 100 K.", "rev-vdW-DF2": 898.0, "optB88-vdW": 848.0}]}, {"quantity": "the width of the film's window of self-limited growth up to 400 °C, in K (25 for each temperature in it)", "methods_and_checks": ["Our own mean-field simulations of thermal ALD on one face of the film, every 25 °C from 50 to 650 °C, with rate constants from plane-wave DFT: rev-vdW-DF2's structures and vibrations, and each functional's single points. Doses are 10 Pa of the precursor for 2 s and 100 Pa of each co-reactant for 10 s. optB88-vdW is close kin to rev-vdW-DF2, and RPBE has no dispersion, which can give a molecule a false barrier to landing. The model has only the film's own surface and buries free carbon only where a quantity says so, so it can miss the decomposition that ends a real window. It assumes that by-products never return, so that an uphill cycle can run, that a dose of Si or B limits itself, and that just one layer of a compound film can react in a cycle, and mixes freely. It also assumes that H and a co-reactant's own species don't crowd the precursor's, though in DFT's layers they do. Many windows rest on that, so a note gives rev-vdW-DF2's value with shared crowding where it differs. Each cycle has its own list of steps, whose choice can change a carbon-bearing precursor's growth hundreds of times, and decide whether there is any. A full layer can jam, since a step's products need their whole size in it, which can give a false lack of growth. Growth can be very sensitive to those sizes: making one residue 7% smaller cut one cycle's a hundredfold, and giving fragments that differ only in H their own sizes, in place of one, moved some onsets by over 200 K, in several functionals alike. Growth counts as the film's where it's near its composition, the precursor doesn't go on depositing with its residues, and no one foreign solid stays favoured, with over one atom a nm² of its foreign elements on the face, through all the doses (in unlimited growth, the precursor's) of the last cycle, or of most of the last ones where they swing. One usually is after some dose, so a real film may be impure. Growth doesn't count as self-limited where a longer dose of the precursor, or of a co-reactant with Al or Zn, was found to raise the deposit steeply, to several layers. All four functionals put every checked deposition from a halide, a carbonyl or RuO4 too far uphill, by about half of its enthalpy's mean size, so a lack of growth, or etching, may be false even where they agree. This model missed our pass mark against published processes (70% of each outcome right, and temperatures within 50 K, better than guessing their median and 75% in order). So did an earlier version, whose cases guided its changes. It ran at its own doses, on flat faces, and is fitted to no case, but wasn't built blind to any. Growth counted, self-limited or not, at any temperature that the paper tried, unless one foreign solid stayed favoured. The figures are rev-vdW-DF2's. Its new cases are too few for a pass. Of 6 processes that grew the metal, it grew it in 3, but all of those are just old cases with one more dose. In 6 that grew an oxide or a nitride, it grew no metal, but nothing else either. For 7 precursors, its temperatures of decomposition were a mean 219 K from the published ones (42% of the absolute temperature; +162 K with its sign), or 120 K (23%; +40 K) if their carbon can become graphite, against 85 K for guessing their median. Many of the published ones are only upper bounds, and one is disputed. On the old cases, which are no test of the changes, it grew the metal in 19 of the 24 that did (RPBE in 4, and rev-vdW-DF2 in 2 if every adsorbate crowds every other), and wrongly in 3 of the 11 that didn't. It was off by 78 K (16%; +58 K) in 18 lowest reported temperatures of growth, against 47 K for guessing, and by 267 K (50%; +255 K) in 8 of decomposition, or 126 K (24%; +37 K) with graphite, against 86 K. Temperatures outside 50 to 650 °C count as those ends, and without graphite 9 of the 15 precursors didn't decompose below 650 °C. Most of the processes that grew the metal burn the ligands of Ru, Rh or Ir, and none confirms the model's growth from a chloride, or of a silicide or an aluminide. The model also missed our pass mark on published processes for Co, Cu, Ni, Pt, W and four nitrides, with no silicide or aluminide among them. They were listed beforehand, but the model was then changed after runs on closely related cycles, and a few weren't calculated. In rev-vdW-DF2 it grew the metal in 13 of 15 that did (7 if every adsorbate crowds every other, and 4 in RPBE), though two of those were only a Cu precursor's own decomposition. The count stayed at 13 until more of nitrogen's steps were added, which made it 14, but that came after these results had been seen, so the gain is no test. It grew the metal in just 2 of 12 more that had been set aside as poorer tests. It grew a conducting nitride in 2 of 10 that did, and only from 450 °C. Of 28 that gave an oxide, another nitride or nothing, it wrongly grew the conductor in 11 (4 with that crowding), and nothing in 14. With O₂ or O₃ as the only co-reactant, all 12 processes of Co, Cu, Ni and W really gave oxides, but it gave the metal in 7. It was off by a mean 122 K (23% of the absolute temperature; +89 K with its sign) in 11 lowest reported temperatures of growth, most of all on the nitrides, against 79 K for guessing their median. In 11 temperatures of decomposition, many only bounds and none on Cu or Ni, it was off by 264 K (51%; +264 K), or 135 K (26%; +84 K) with graphite, against 66 K. Those figures count as 650 °C the 2 that didn't grow below that, and the 7 that didn't decompose (1 with graphite)."], "members": [{"member": "Mo((CH3)3CN)2(N(CH3)2)2", "note": "Any metal from the precursor by itself grows at this compound face's rates, though it would soon cover the face, so such growth may be false. The precursor's carbon has no sink in the model's main runs, so any that stays shuts the face, and limits the growth by assumption. A lack of deposition by the precursor alone, or a window's upper end, is therefore no sign that it's stable. In the other limit, if its carbon can also become graphite with no barrier, which may be too easy, the precursor alone first goes on depositing at 475 °C in rev-vdW-DF2. Only bare C atoms and chains become graphite, so any other fragments can jam the face, and delay that by over 100 K.", "rev-vdW-DF2": 0.0, "r²SCAN+rVV10": 0.0, "optB88-vdW": 0.0, "RPBE": 0.0}, {"member": "Mo(C6H6)2", "note": "The precursor's carbon has no sink in the model's main runs, so any that stays shuts the face, and limits the growth by assumption. A lack of deposition by the precursor alone, or a window's upper end, is therefore no sign that it's stable. In the other limit, if its carbon can also become graphite with no barrier, which may be too easy, the precursor alone first goes on depositing at 500 °C in rev-vdW-DF2. Only bare C atoms and chains become graphite, so any other fragments can jam the face, and delay that by over 100 K. ", "rev-vdW-DF2": 0.0, "r²SCAN+rVV10": 0.0, "optB88-vdW": 0.0, "RPBE": 0.0}, {"member": "Mo(CO)6", "note": "Any metal from the precursor by itself grows at this compound face's rates, though it would soon cover the face, so such growth may be false. The precursor's carbon has no sink in the model's main runs, so any that stays shuts the face, and limits the growth by assumption. A lack of deposition by the precursor alone, or a window's upper end, is therefore no sign that it's stable. In the other limit, if its carbon can also become graphite with no barrier, which may be too easy, the precursor alone first goes on depositing at 450 °C in rev-vdW-DF2. Only bare C atoms and chains become graphite, so any other fragments can jam the face, and delay that by over 100 K.", "rev-vdW-DF2": 0.0, "r²SCAN+rVV10": 0.0, "optB88-vdW": 0.0, "RPBE": 0.0}, {"member": "Mo(N(CH3)2)4", "note": "Any metal from the precursor by itself grows at this compound face's rates, though it would soon cover the face, so such growth may be false. The precursor's carbon has no sink in the model's main runs, so any that stays shuts the face, and limits the growth by assumption. A lack of deposition by the precursor alone, or a window's upper end, is therefore no sign that it's stable. In the other limit, if its carbon can also become graphite with no barrier, which may be too easy, the precursor alone first goes on depositing at 200 °C in rev-vdW-DF2. Only bare C atoms and chains become graphite, so any other fragments can jam the face, and delay that by over 100 K.", "rev-vdW-DF2": 0.0, "r²SCAN+rVV10": 0.0, "optB88-vdW": 0.0, "RPBE": 0.0}, {"member": "MoBr4", "note": "Any metal from the precursor by itself grows at this compound face's rates, though it would soon cover the face, so such growth may be false. MoBr3 leaves as fast as its vapour pressure in the model allows at 350 to 450 °C in rev-vdW-DF2; 400 to 500 °C in r²SCAN+rVV10; 375 to 475 °C in optB88-vdW. That rate is an upper bound, and the pressure can be several powers of ten off, so any etching, onset or end of growth there is unsure.", "rev-vdW-DF2": 0.0, "r²SCAN+rVV10": 0.0, "optB88-vdW": 0.0, "RPBE": 0.0}, {"member": "MoCl4", "note": "MoCl3 leaves as fast as its vapour pressure in the model allows at 350 to 400 °C in rev-vdW-DF2; 350 to 425 °C in r²SCAN+rVV10; 375 to 425 °C in optB88-vdW. That rate is an upper bound, and the pressure can be several powers of ten off, so any etching, onset or end of growth there is unsure.", "rev-vdW-DF2": 0.0, "r²SCAN+rVV10": 0.0, "optB88-vdW": 0.0, "RPBE": 0.0}, {"member": "MoCl5", "note": "MoCl4 leaves as fast as its vapour pressure in the model allows at 50 to 75 °C in optB88-vdW. That rate is an upper bound, and the pressure can be several powers of ten off, so any etching, onset or end of growth there is unsure. In rev-vdW-DF2 at 200 to 400 °C a dose converts or removes nearly all of the main solid in the one layer within reach, so with a deeper reach it might go on.", "rev-vdW-DF2": 0.0, "r²SCAN+rVV10": 0.0, "optB88-vdW": 0.0, "RPBE": 0.0}, {"member": "MoF5", "note": "Any metal from the precursor by itself grows at this compound face's rates, though it would soon cover the face, so such growth may be false. MoF4 leaves as fast as its vapour pressure in the model allows at 100 to 150 °C in rev-vdW-DF2; 200 to 275 °C in r²SCAN+rVV10; 150 to 225 °C in optB88-vdW. That rate is an upper bound, and the pressure can be several powers of ten off, so any etching, onset or end of growth there is unsure. Growth counts as self-limited at 300 to 650 °C in r²SCAN+rVV10; 300 to 650 °C in optB88-vdW, though it's unlimited at a lower temperature. Only thresholds tell the two apart, so it may still rise in step with the dose. In rev-vdW-DF2 at 200 to 400 °C a dose converts or removes nearly all of the main solid in the one layer within reach, so with a deeper reach it might go on. Near or below the simulated amounts of F*, DFT's layers rebuild the face or react, so their saturation is unsure, and a real face may go on reacting.", "rev-vdW-DF2": 0.0, "r²SCAN+rVV10": 0.0, "optB88-vdW": 0.0, "RPBE": 0.0}, {"member": "MoF6", "note": "MoF5 leaves as fast as its vapour pressure in the model allows at 50 to 75 °C in r²SCAN+rVV10; 50 °C in optB88-vdW. That rate is an upper bound, and the pressure can be several powers of ten off, so any etching, onset or end of growth there is unsure. At 250 °C in optB88-vdW the cycles don't settle, but swing, and their mean is given. Such swings need the model's uniform layer, and may not be real. In rev-vdW-DF2 at 325 to 400 °C a dose converts or removes nearly all of the main solid in the one layer within reach, so with a deeper reach it might go on. Near or below the simulated amounts of F*, DFT's layers rebuild the face or react, so their saturation is unsure, and a real face may go on reacting.", "rev-vdW-DF2": 0.0, "r²SCAN+rVV10": 0.0, "optB88-vdW": 0.0, "RPBE": 0.0}, {"member": "MoH2Cp2", "note": "The precursor's carbon has no sink in the model's main runs, so any that stays shuts the face, and limits the growth by assumption. A lack of deposition by the precursor alone, or a window's upper end, is therefore no sign that it's stable. In the other limit, if its carbon can also become graphite with no barrier, which may be too easy, the precursor alone first goes on depositing at 625 °C in rev-vdW-DF2. Only bare C atoms and chains become graphite, so any other fragments can jam the face, and delay that by over 100 K.", "rev-vdW-DF2": 0.0, "r²SCAN+rVV10": 0.0, "optB88-vdW": 0.0, "RPBE": 0.0}, {"member": "MoI4", "note": "Any metal from the precursor by itself grows at this compound face's rates, though it would soon cover the face, so such growth may be false. MoI3 leaves as fast as its vapour pressure in the model allows at 400 to 500 °C in rev-vdW-DF2; 425 to 550 °C in r²SCAN+rVV10; 425 to 525 °C in optB88-vdW. That rate is an upper bound, and the pressure can be several powers of ten off, so any etching, onset or end of growth there is unsure. In rev-vdW-DF2 MoI4's dose is over 10,000 times its vapour pressure at 50 to 75 °C, so it would probably just condense there. The model doesn't let it, so any growth there may be false. Growth counts as self-limited at 525 to 550 °C in r²SCAN+rVV10, though it's unlimited at a lower temperature. Only thresholds tell the two apart, so it may still rise in step with the dose.", "rev-vdW-DF2": 0.0, "r²SCAN+rVV10": 0.0, "optB88-vdW": 0.0, "RPBE": 0.0}, {"member": "MoO2Br2", "note": "MoOBr2 or SiO leaves as fast as its vapour pressure in the model allows at 550 to 650 °C in rev-vdW-DF2; 375 °C in r²SCAN+rVV10; 550 to 650 °C in optB88-vdW; 425 to 550 °C in RPBE. That rate is an upper bound, and the pressure can be several powers of ten off, so any etching, onset or end of growth there is unsure. Near or below the simulated amounts of O*, DFT's layers rebuild the face or react, so their saturation is unsure, and a real face may go on reacting.", "rev-vdW-DF2": 0.0, "r²SCAN+rVV10": 0.0, "optB88-vdW": 0.0, "RPBE": 0.0}, {"member": "MoO2Cl2", "note": "MoOCl2 or SiO leaves as fast as its vapour pressure in the model allows at 550 to 650 °C in rev-vdW-DF2; 350 °C in r²SCAN+rVV10; 550 to 650 °C in optB88-vdW; 425 to 550 °C in RPBE. That rate is an upper bound, and the pressure can be several powers of ten off, so any etching, onset or end of growth there is unsure. Near or below the simulated amounts of O*, DFT's layers rebuild the face or react, so their saturation is unsure, and a real face may go on reacting.", "rev-vdW-DF2": 0.0, "r²SCAN+rVV10": 0.0, "optB88-vdW": 0.0, "RPBE": 0.0}, {"member": "MoOCl4", "note": "SiO leaves as fast as its vapour pressure in the model allows at 550 to 650 °C in rev-vdW-DF2; 550 to 650 °C in optB88-vdW; 425 to 475 °C in RPBE. That rate is an upper bound, and the pressure can be several powers of ten off, so any etching, onset or end of growth there is unsure. Up to 400 °C the film is etched as MoOCl3 in only some functionals (200 to 400 °C in RPBE), so that may be their error. Near or below the simulated amounts of O*, DFT's layers rebuild the face or react, so their saturation is unsure, and a real face may go on reacting.", "rev-vdW-DF2": 0.0, "r²SCAN+rVV10": 0.0, "optB88-vdW": 0.0, "RPBE": 0.0}], "agreement": {"margin": 25.0, "all methods but RPBE": {"on_each_member's_sign": {"agree": 0, "disagree": 0, "too_close_to_tell": 14}, "on_each_pair's_order": {"agree": 0, "disagree": 0, "too_close_to_tell": 91}}, "all methods": {"on_each_member's_sign": {"agree": 0, "disagree": 0, "too_close_to_tell": 14}, "on_each_pair's_order": {"agree": 0, "disagree": 0, "too_close_to_tell": 91}}, "r²SCAN+rVV10 against rev-vdW-DF2": {"on_each_member's_sign": {"agree": 0, "disagree": 0, "too_close_to_tell": 14}, "on_each_pair's_order": {"agree": 0, "disagree": 0, "too_close_to_tell": 91}, "mean_difference": 0.0, "mean_absolute_difference_as_percent_of_the_mean_size": null, "mean_absolute_difference_in_changes_between_members_as_percent_of_their_mean_size": null}, "optB88-vdW against rev-vdW-DF2": {"on_each_member's_sign": {"agree": 0, "disagree": 0, "too_close_to_tell": 14}, "on_each_pair's_order": {"agree": 0, "disagree": 0, "too_close_to_tell": 91}, "mean_difference": 0.0, "mean_absolute_difference_as_percent_of_the_mean_size": null, "mean_absolute_difference_in_changes_between_members_as_percent_of_their_mean_size": null}, "RPBE against rev-vdW-DF2": {"on_each_member's_sign": {"agree": 0, "disagree": 0, "too_close_to_tell": 14}, "on_each_pair's_order": {"agree": 0, "disagree": 0, "too_close_to_tell": 91}, "mean_difference": 0.0, "mean_absolute_difference_as_percent_of_the_mean_size": null, "mean_absolute_difference_in_changes_between_members_as_percent_of_their_mean_size": null}}}]}